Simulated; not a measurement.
{"formula": "Sc2Ti", "space_group": "C2/m", "property": "magnetic ground state among collinear orders", "method": {"name": "r²SCAN", "program": "dft", "known_error": "On metals with no moment on V to Ni or in an f shell in our tests, it told rightly whether a magnet has a net moment or is an antiferromagnet in 4 of 7, gave moments to 7 of 18 that have no magnetic order, and made weak magnets' moments several times too large. Its competing phases and elements may have used any of our builds. Put on one zero, their energies agreed within 0.13 meV per atom in nine of ten, but about one magnetic run in fifty ended in another state."}, "notes": ["The moments are spins alone, and a site's is that within a sphere whose radius is about 0.4 of its atom's shortest bond.", "A label such as Sc2 counts that element's sites, in the structure's order.", "r²SCAN can give a metal moments that are too large, or that the real one lacks, and can choose the wrong order."], "caution": "Some of these results are doubtful; see the notes after them.", "structure": {"cell": {"a": 11.616, "b": 3.199, "c": 7.435, "beta": 103.93}, "sites": [["Sc", "4i", 0.1332, 0, 0.0278], ["Sc", "4i", 0.1837, 0, 0.6361], ["Ti", "4i", 0.4707, 0, 0.6884]], "relaxed_in": "r²SCAN", "starting_structure": "a guess, made by putting other elements into another crystal's structure, and relaxing or resizing it with learned potentials"}, "values": {"magnetic_order": "antiferromagnetic", "kind_of_order_is_decided_in_this_method": true, "net_moment_μB_per_formula_unit": 0.0, "site_moments_μB": {"Sc2": [0.08, -0.08], "Ti": [1.22, -1.22]}, "list_of_orders": [{"order": "the ground state's order (spins opposed in all of the Ti–Ti pairs at 3.04 Å and all at 4.52 Å)", "energy_meV_per_magnetic_atom": -79}, {"order": "spins opposed in all of the Ti–Ti pairs at 3.04 Å and none at 4.52 Å", "energy_meV_per_magnetic_atom": -46}, {"order": "spins opposed in all of the Ti–Ti pairs at 3.04 Å, all of the Sc2–Ti pairs at 3.05 Å and all of the Ti–Ti pairs at 4.52 Å (0.6 μB on Ti)", "energy_meV_per_magnetic_atom": -17.4}, {"order": "parallel spins (0.2 μB on Sc and 0.1 μB on Ti)", "energy_meV_per_magnetic_atom": 0}]}, "ground_state": {"method": "r²SCAN", "program": "dft", "energy_above_hull_meV_per_atom": 64}, "notes_on_the_results": {"notes": ["By their coarse meshes of k-points, the list's energies can be several meV off.", "Spins are opposed in all of the Ti–Ti pairs at 3.04 Å and in all at 3.20 Å.", "This is the lowest state found from 36 collinear starts. The list's distances and energies, per Ti, are from rougher runs with fewer k-points, on one structure close to the final one. With the two compared states relaxed and with the full k-points, this state lies 50 meV per Ti below parallel spins.", "In its magnetic order, a distortion strains the crystal by up to 0.5% and shifts atoms by up to 0.02 Å, which is averaged out in the structure that is given."]}}